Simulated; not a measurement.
{"material": "Fm-3m SrS(100) on P2/c ZnWO₄(010)", "family": "junctions of semiconductors and insulators", "design": {"substrate": "ZnWO4", "film": "SrS", "fit": 1}, "method": "One abrupt interface between two stoichiometric slabs in vacuum, at 0 K, with the film strained to the substrate. Indices are on the axes of each space group's standard setting. Each crystal was relaxed beforehand in r²SCAN+rVV10 in VASP. The learned potential PET-MAD ranked its faces and endings, and with D3 chose the arrangement, and but for magnetic metals and some other magnets set the film's thinning and inner displacements and each slab's far face, which DFT holds as they are. r²SCAN+rVV10 in our DFT code (PAW, 480 eV, dipole correction) relaxed up to 6 Å on each side of the interface, and the same atoms of each slab alone, for up to three pairs of endings. The values are those of the pair with the highest work of separation less the cost of its two cuts, which is the potential's less what the bare slabs gain in DFT. Band edges are those of the unstrained bulk crystals in HSE06, plus any spin–orbit shift from r²SCAN in VASP, lined up by the atoms' potentials in each slab's middle, and followed to the interface along any field there.", "check_against_measurements": {"summary": "The valence offsets were compared with published measurements on 103 pairs, whatever face was measured, and the conduction offsets on 40, many of them derived from measured gaps. They were 0.91 and 0.93 eV off (root mean square). Half of the valence offsets were within 0.38 eV, but 19 missed by over 1 eV, and the worst by 3.9 eV. Sorted afterwards, those with a face that is said to be made neutral by a partly filled plane, or with a warning of a field, did no better than predicting no change, and those with a gap of over 6 eV were about 1.2 eV off. The work and the dipole are unchecked. About a fifth of the library was added after this comparison: most of its magnets, ordered alloys and semimetals, every crystal of over 24 atoms, and those with Pr, Nd or a noble gas.", "properties": {"valence offset": {"bar": "missed, with a mean error in a change of 0.92 eV, against a bar of 0.35 and 1.76 for predicting no change", "least_change_taken_as_resolved": "0.95 eV"}, "conduction offset": {"bar": "missed, with a mean error in a change of 0.70 eV, against a bar of 0.35 and 1.42 for predicting no change", "least_change_taken_as_resolved": "0.95 eV"}}}, "known_limit": "Our DFT code often warns that a k-mesh, which is shifted off Γ, lacks the crystal's symmetry. For 107 bulk crystals with that warning, the HSE06 gaps were within 0.1 eV of VASP's. Its effect on the slabs is untested.", "warnings": ["Nothing tests how far the two crystals would react in time, or whether this interface could be grown. Other faces, endings or oxygen contents can give very different values."], "substrate": {"formula": "ZnWO4", "space_group": "P2/c", "lattice_lengths_A": [4.661, 5.689, 4.908], "face": "(010)", "cells_in_the_ending": 1, "outer_planes_before_relaxing": "O₂, Zn at 0.3 Å, W at 1.1 Å, O₂ at 1.6 Å", "on_the_relaxed_bare_face": "each element's outermost atom lies at a depth of 0.0 Å for O, 0.5 Å for Zn and 1.1 Å for W", "hse06_gap_eV": 4.35, "r2scan_rvv10_gap_without_spin_orbit_coupling_eV": 3.26, "spin_orbit_coupling_included": true, "bare_ionisation_energy_eV": 8.18, "bare_electron_affinity_eV": 3.83}, "film": {"formula": "SrS", "space_group": "Fm-3m", "lattice_lengths_A": [6.025, 6.025, 6.025], "face": "(100)", "cells_in_the_ending": 1, "outer_planes_before_relaxing": "SrS, SrS at 3.0 Å", "on_the_relaxed_bare_face": "each element's outermost atom lies at a depth of 0.0 Å for S and 0.0 Å for Sr", "note": "The lattice lengths are the unstrained crystal's, and the bare levels the strained film's.", "hse06_gap_eV": 3.42, "r2scan_rvv10_gap_without_spin_orbit_coupling_eV": 2.86, "spin_orbit_coupling_included": true, "bare_ionisation_energy_eV": 5.16, "bare_electron_affinity_eV": 1.74}, "fit": "5 cells of SrS(100) on 4 of ZnWO₄(010), with [031] along [100], in 91.5 Å² and 252 atoms; the film is strained by +3.1% and −2.2% in the plane and +0.1% along its normal", "values": {"valence_offset_eV": 2.05, "conduction_offset_eV": 1.12, "work_of_separation_J_per_m2": 0.56, "shortest_distance_across_A": 2.42, "interface_dipole_eV": -0.97, "alignment": "staggered (type II), with the lower conduction edge in ZnWO₄ and the higher valence edge in SrS"}, "standard_errors": {}, "definitions": {"valence_offset_eV": "The film's valence edge less the substrate's.", "conduction_offset_eV": "The film's conduction edge less the substrate's.", "work_of_separation_J_per_m2": "The energy to part the interface into two relaxed slabs, with the film still strained.", "shortest_distance_across_A": "The shortest distance between an atom of the substrate and one of the film.", "interface_dipole_eV": "How far joining raises the film's levels against the substrate's, from where a common vacuum level puts them."}, "search": ["the learned potential PET-MAD, with D3's dispersion, relaxed 32 placings, and has a work of separation of 0.61 J/m² for this one", "ZnWO₄ ends, before relaxing and in one cell of its face, in O₂, Zn at 0.3 Å, W at 1.1 Å, O₂ at 1.6 Å", "SrS ends, before relaxing and in one cell of its face, in SrS, SrS at 3.0 Å"], "other_endings": [], "bonding": "shortest distance across 2.42 Å (S–Zn, the film's atom first); contacts within 1.17 times their covalent radii and 0.7 Å of both atoms' shortest: S–Zn 2.2 per nm² at 2.42 Å, Sr–O 4.4 per nm² at 2.57–2.70 Å, Sr–Zn 2.2 per nm² at 3.55 Å", "structure": {"cell_A": [[9.322, 0.0, 0.0], [0.082, 9.816, 0.0], [0.0, 0.0, 53.76]], "symbols": "O O Zn W O O O O W Zn O O O O Zn W O O O O W Zn O O O O Zn W O O O O W Zn O O O O Zn W O O O O W Zn O O O O Zn W O O O O W Zn O O O O Zn W O O O O W Zn O O O O Zn W O O O O W Zn O O O O Zn W O O O O W Zn O O O O Zn W O O O O W Zn O O O O Zn W O O O O W Zn O O O O Zn W O O O O W Zn O O O O Zn W O O O O W Zn O O O O Zn W O O O O W Zn O O O O Zn W O O O O W Zn O O O O Zn W O O O O W Zn O O O O Zn W O O O O W Zn O O Sr S Sr S Sr S Sr S Sr S Sr S Sr S Sr S Sr S Sr S Sr S Sr S Sr S Sr S Sr S Sr S Sr S Sr S Sr S Sr S Sr S Sr S Sr S Sr S Sr S Sr S Sr S Sr S Sr S Sr S", "substrate_atoms": 192, "positions_from_the_learned_potential_A": [[1.23, 4.59, 7.4], [3.48, 2.78, 7.4], [9.33, 1.24, 7.94], [2.36, 3.69, 8.45], [1.31, 2.19, 8.97], [3.36, 0.28, 8.97], [3.37, 2.75, 10.15], [1.35, 4.62, 10.15], [2.34, 1.23, 10.62], [4.69, 3.68, 11.37], [3.53, 0.47, 11.72], [1.15, 1.98, 11.72], [1.17, 4.43, 13.1], [3.55, 2.93, 13.1], [0.01, 1.23, 13.42], [2.36, 3.68, 14.21], [1.33, 2.14, 14.65], [3.35, 0.32, 14.65], [3.37, 2.77, 15.85], [1.35, 4.59, 15.85], [2.34, 1.23, 16.29], [4.69, 3.68, 17.08], [3.53, 0.48, 17.4], [1.15, 1.98, 17.4], [1.17, 4.43, 18.78], [3.55, 2.93, 18.78], [0.01, 1.23, 19.1], [2.36, 3.68, 19.9], [1.33, 2.14, 20.34], [3.35, 0.32, 20.34], [3.37, 2.77, 21.53], [1.35, 4.59, 21.53], [2.34, 1.23, 21.98], [4.69, 3.68, 22.77], [3.53, 0.48, 23.09], [1.15, 1.98, 23.09], [1.2, 4.47, 24.47], [3.58, 2.97, 24.49], [0.01, 1.23, 24.79], [2.41, 3.77, 25.57], [1.36, 2.25, 26.03], [3.38, 0.41, 26.04], [3.44, 2.89, 27.33], [1.35, 4.75, 27.16], [2.4, 1.36, 27.7], [4.84, 3.76, 28.69], [3.47, 0.56, 28.88], [1.13, 2.15, 28.67], [1.27, 9.5, 7.4], [3.52, 7.69, 7.4], [9.37, 6.14, 7.94], [2.4, 8.59, 8.45], [1.35, 7.09, 8.97], [3.4, 5.18, 8.97], [3.41, 7.66, 10.15], [1.39, 9.52, 10.15], [2.38, 6.14, 10.62], [4.73, 8.59, 11.37], [3.57, 5.38, 11.72], [1.19, 6.89, 11.72], [1.21, 9.34, 13.1], [3.59, 7.84, 13.1], [0.05, 6.14, 13.42], [2.4, 8.59, 14.21], [1.38, 7.05, 14.65], [3.39, 5.22, 14.65], [3.41, 7.68, 15.85], [1.4, 9.5, 15.85], [2.38, 6.14, 16.29], [4.73, 8.59, 17.08], [3.57, 5.38, 17.4], [1.19, 6.89, 17.4], [1.21, 9.34, 18.78], [3.59, 7.84, 18.78], [0.05, 6.14, 19.1], [2.4, 8.59, 19.9], [1.38, 7.05, 20.34], [3.39, 5.22, 20.34], [3.41, 7.68, 21.53], [1.4, 9.5, 21.53], [2.38, 6.14, 21.98], [4.73, 8.59, 22.77], [3.57, 5.38, 23.09], [1.19, 6.89, 23.09], [1.23, 9.38, 24.48], [3.61, 7.88, 24.49], [0.05, 6.14, 24.79], [2.45, 8.68, 25.58], [1.39, 7.16, 26.04], [3.41, 5.31, 26.04], [3.48, 7.72, 27.27], [1.48, 9.61, 27.2], [2.38, 6.25, 27.7], [4.61, 8.51, 28.69], [3.4, 5.34, 28.86], [1.26, 7.17, 28.75], [5.89, 4.59, 7.4], [8.14, 2.78, 7.4], [4.67, 1.24, 7.94], [7.02, 3.69, 8.45], [5.97, 2.19, 8.97], [8.02, 0.28, 8.97], [8.03, 2.75, 10.15], [6.01, 4.62, 10.15], [7.0, 1.23, 10.62], [9.35, 3.68, 11.37], [8.19, 0.47, 11.72], [5.81, 1.98, 11.72], [5.83, 4.43, 13.1], [8.21, 2.93, 13.1], [4.67, 1.23, 13.42], [7.02, 3.68, 14.21], [6.0, 2.14, 14.65], [8.01, 0.32, 14.65], [8.03, 2.77, 15.85], [6.02, 4.59, 15.85], [7.0, 1.23, 16.29], [9.35, 3.68, 17.08], [8.19, 0.48, 17.4], [5.81, 1.98, 17.4], [5.83, 4.43, 18.78], [8.21, 2.93, 18.78], [4.67, 1.23, 19.1], [7.02, 3.68, 19.9], [6.0, 2.14, 20.34], [8.01, 0.32, 20.34], [8.03, 2.77, 21.53], [6.02, 4.59, 21.53], [7.0, 1.23, 21.98], [9.35, 3.68, 22.77], [8.19, 0.48, 23.09], [5.81, 1.98, 23.09], [5.82, 4.39, 24.49], [8.19, 2.89, 24.48], [4.68, 1.23, 24.73], [6.98, 3.59, 25.58], [5.97, 2.05, 26.04], [7.99, 0.2, 26.03], [7.96, 2.66, 27.2], [5.96, 4.55, 27.27], [6.96, 1.09, 27.7], [0.05, 3.66, 27.96], [8.23, 0.29, 28.67], [5.89, 1.89, 28.89], [5.93, 9.5, 7.4], [8.18, 7.69, 7.4], [4.71, 6.14, 7.94], [7.06, 8.59, 8.45], [6.02, 7.09, 8.97], [8.06, 5.18, 8.97], [8.07, 7.66, 10.15], [6.05, 9.52, 10.15], [7.04, 6.14, 10.62], [9.39, 8.59, 11.37], [8.23, 5.38, 11.72], [5.85, 6.89, 11.72], [5.87, 9.34, 13.1], [8.25, 7.84, 13.1], [4.71, 6.14, 13.42], [7.06, 8.59, 14.21], [6.04, 7.05, 14.65], [8.05, 5.22, 14.65], [8.07, 7.68, 15.85], [6.06, 9.5, 15.85], [7.04, 6.14, 16.29], [0.07, 8.59, 17.08], [8.23, 5.38, 17.4], [5.85, 6.89, 17.4], [5.87, 9.34, 18.78], [8.25, 7.84, 18.78], [4.71, 6.14, 19.1], [7.06, 8.59, 19.9], [6.04, 7.05, 20.34], [8.05, 5.22, 20.34], [8.07, 7.68, 21.53], [6.06, 9.5, 21.53], [7.04, 6.14, 21.98], [0.07, 8.59, 22.77], [8.23, 5.38, 23.09], [5.85, 6.89, 23.09], [5.85, 9.3, 24.49], [8.23, 7.8, 24.47], [4.72, 6.14, 24.74], [7.02, 8.5, 25.57], [6.03, 6.96, 26.04], [8.05, 5.11, 26.04], [8.09, 7.52, 27.16], [6.0, 9.38, 27.33], [7.06, 6.01, 27.7], [0.07, 8.6, 27.96], [8.18, 5.09, 28.75], [6.04, 6.92, 28.87], [1.9, 2.22, 46.31], [4.68, 1.24, 46.36], [2.85, 5.17, 43.38], [1.89, 2.22, 43.36], [1.89, 2.22, 40.36], [2.85, 5.17, 40.36], [2.85, 5.17, 37.34], [1.89, 2.22, 37.34], [1.9, 2.23, 34.35], [2.88, 5.22, 34.35], [2.77, 5.17, 31.29], [1.91, 2.26, 31.54], [3.81, 8.11, 46.31], [6.6, 7.13, 46.36], [4.68, 1.24, 43.38], [3.81, 8.11, 43.36], [3.8, 8.11, 40.36], [4.68, 1.24, 40.36], [4.68, 1.24, 37.34], [3.8, 8.11, 37.34], [3.83, 8.14, 34.28], [4.68, 1.24, 34.34], [4.68, 1.23, 31.15], [3.89, 8.13, 31.04], [7.47, 0.26, 46.31], [1.02, 9.09, 46.36], [8.43, 3.21, 43.38], [7.47, 0.26, 43.36], [7.47, 0.26, 40.36], [8.42, 3.2, 40.36], [8.42, 3.2, 37.34], [7.47, 0.26, 37.34], [7.46, 0.25, 34.36], [8.39, 3.21, 34.35], [8.44, 3.16, 31.32], [7.45, 0.21, 31.54], [0.06, 6.15, 46.31], [2.85, 5.16, 46.36], [1.02, 9.1, 43.38], [0.06, 6.15, 43.36], [0.06, 6.15, 40.36], [1.02, 9.09, 40.36], [1.02, 9.09, 37.34], [0.06, 6.15, 37.34], [0.06, 6.15, 34.36], [1.05, 9.09, 34.35], [1.0, 9.13, 31.32], [0.06, 6.14, 31.52], [5.64, 4.18, 46.31], [8.43, 3.2, 46.36], [6.6, 7.13, 43.38], [5.64, 4.18, 43.36], [5.64, 4.19, 40.36], [6.59, 7.13, 40.36], [6.59, 7.13, 37.34], [5.64, 4.19, 37.34], [5.61, 4.15, 34.28], [6.56, 7.08, 34.35], [6.67, 7.12, 31.3], [5.55, 4.14, 31.04]], "relaxed_positions_A": [[1.23, 4.59, 7.4], [3.48, 2.78, 7.4], [9.33, 1.24, 7.94], [2.36, 3.69, 8.45], [1.31, 2.19, 8.97], [3.36, 0.28, 8.97], [3.37, 2.75, 10.15], [1.35, 4.62, 10.15], [2.34, 1.23, 10.62], [4.69, 3.68, 11.37], [3.53, 0.47, 11.72], [1.15, 1.98, 11.72], [1.17, 4.43, 13.1], [3.55, 2.93, 13.1], [0.01, 1.23, 13.42], [2.36, 3.68, 14.21], [1.33, 2.14, 14.65], [3.35, 0.32, 14.65], [3.37, 2.77, 15.85], [1.35, 4.59, 15.85], [2.34, 1.23, 16.29], [4.69, 3.68, 17.08], [3.53, 0.48, 17.4], [1.15, 1.98, 17.4], [1.17, 4.43, 18.78], [3.55, 2.93, 18.78], [0.01, 1.23, 19.1], [2.36, 3.68, 19.9], [1.33, 2.14, 20.34], [3.35, 0.32, 20.34], [3.37, 2.77, 21.53], [1.35, 4.59, 21.53], [2.34, 1.23, 21.98], [4.69, 3.68, 22.77], [3.53, 0.48, 23.09], [1.15, 1.98, 23.09], [1.2, 4.47, 24.46], [3.57, 2.96, 24.48], [0.01, 1.23, 24.84], [2.41, 3.75, 25.58], [1.35, 2.24, 26.02], [3.37, 0.39, 26.04], [3.42, 2.88, 27.29], [1.34, 4.73, 27.16], [2.39, 1.36, 27.71], [4.86, 3.78, 28.73], [3.46, 0.57, 28.89], [1.13, 2.15, 28.68], [1.27, 9.5, 7.4], [3.52, 7.69, 7.4], [9.37, 6.14, 7.94], [2.4, 8.59, 8.45], [1.35, 7.09, 8.97], [3.4, 5.18, 8.97], [3.41, 7.66, 10.15], [1.39, 9.52, 10.15], [2.38, 6.14, 10.62], [4.73, 8.59, 11.37], [3.57, 5.38, 11.72], [1.19, 6.89, 11.72], [1.21, 9.34, 13.1], [3.59, 7.84, 13.1], [0.05, 6.14, 13.42], [2.4, 8.59, 14.21], [1.38, 7.05, 14.65], [3.39, 5.22, 14.65], [3.41, 7.68, 15.85], [1.4, 9.5, 15.85], [2.38, 6.14, 16.29], [4.73, 8.59, 17.08], [3.57, 5.38, 17.4], [1.19, 6.89, 17.4], [1.21, 9.34, 18.78], [3.59, 7.84, 18.78], [0.05, 6.14, 19.1], [2.4, 8.59, 19.9], [1.38, 7.05, 20.34], [3.39, 5.22, 20.34], [3.41, 7.68, 21.53], [1.4, 9.5, 21.53], [2.38, 6.14, 21.98], [4.73, 8.59, 22.77], [3.57, 5.38, 23.09], [1.19, 6.89, 23.09], [1.24, 9.38, 24.47], [3.61, 7.87, 24.49], [0.05, 6.13, 24.84], [2.44, 8.67, 25.58], [1.38, 7.15, 26.03], [3.39, 5.3, 26.04], [3.48, 7.71, 27.26], [1.46, 9.6, 27.2], [2.38, 6.24, 27.7], [4.57, 8.49, 28.73], [3.39, 5.34, 28.87], [1.25, 7.14, 28.74], [5.89, 4.59, 7.4], [8.14, 2.78, 7.4], [4.67, 1.24, 7.94], [7.02, 3.69, 8.45], [5.97, 2.19, 8.97], [8.02, 0.28, 8.97], [8.03, 2.75, 10.15], [6.01, 4.62, 10.15], [7.0, 1.23, 10.62], [9.35, 3.68, 11.37], [8.19, 0.47, 11.72], [5.81, 1.98, 11.72], [5.83, 4.43, 13.1], [8.21, 2.93, 13.1], [4.67, 1.23, 13.42], [7.02, 3.68, 14.21], [6.0, 2.14, 14.65], [8.01, 0.32, 14.65], [8.03, 2.77, 15.85], [6.02, 4.59, 15.85], [7.0, 1.23, 16.29], [9.35, 3.68, 17.08], [8.19, 0.48, 17.4], [5.81, 1.98, 17.4], [5.83, 4.43, 18.78], [8.21, 2.93, 18.78], [4.67, 1.23, 19.1], [7.02, 3.68, 19.9], [6.0, 2.14, 20.34], [8.01, 0.32, 20.34], [8.03, 2.77, 21.53], [6.02, 4.59, 21.53], [7.0, 1.23, 21.98], [9.35, 3.68, 22.77], [8.19, 0.48, 23.09], [5.81, 1.98, 23.09], [5.82, 4.4, 24.49], [8.19, 2.89, 24.47], [4.67, 1.23, 24.77], [6.98, 3.6, 25.58], [5.97, 2.06, 26.04], [8.0, 0.21, 26.02], [7.96, 2.67, 27.2], [5.95, 4.56, 27.26], [6.96, 1.1, 27.71], [0.04, 3.66, 28.03], [8.22, 0.3, 28.68], [5.88, 1.88, 28.88], [5.93, 9.5, 7.4], [8.18, 7.69, 7.4], [4.71, 6.14, 7.94], [7.06, 8.59, 8.45], [6.02, 7.09, 8.97], [8.06, 5.18, 8.97], [8.07, 7.66, 10.15], [6.05, 9.52, 10.15], [7.04, 6.14, 10.62], [9.39, 8.59, 11.37], [8.23, 5.38, 11.72], [5.85, 6.89, 11.72], [5.87, 9.34, 13.1], [8.25, 7.84, 13.1], [4.71, 6.14, 13.42], [7.06, 8.59, 14.21], [6.04, 7.05, 14.65], [8.05, 5.22, 14.65], [8.07, 7.68, 15.85], [6.06, 9.5, 15.85], [7.04, 6.14, 16.29], [0.07, 8.59, 17.08], [8.23, 5.38, 17.4], [5.85, 6.89, 17.4], [5.87, 9.34, 18.78], [8.25, 7.84, 18.78], [4.71, 6.14, 19.1], [7.06, 8.59, 19.9], [6.04, 7.05, 20.34], [8.05, 5.22, 20.34], [8.07, 7.68, 21.53], [6.06, 9.5, 21.53], [7.04, 6.14, 21.98], [0.07, 8.59, 22.77], [8.23, 5.38, 23.09], [5.85, 6.89, 23.09], [5.86, 9.31, 24.48], [8.23, 7.8, 24.46], [4.71, 6.13, 24.79], [7.02, 8.52, 25.58], [6.03, 6.97, 26.04], [8.05, 5.11, 26.03], [8.09, 7.54, 27.16], [6.01, 9.39, 27.29], [7.05, 6.03, 27.7], [0.07, 8.6, 28.03], [8.19, 5.13, 28.74], [6.04, 6.93, 28.87], [1.89, 2.21, 46.35], [4.68, 1.23, 46.4], [2.85, 5.16, 43.42], [1.89, 2.21, 43.4], [1.89, 2.21, 40.4], [2.84, 5.16, 40.4], [2.84, 5.16, 37.39], [1.89, 2.21, 37.39], [1.9, 2.23, 34.41], [2.88, 5.21, 34.37], [2.76, 5.16, 31.36], [1.9, 2.26, 31.56], [3.81, 8.1, 46.35], [6.59, 7.12, 46.4], [4.68, 1.23, 43.42], [3.8, 8.1, 43.4], [3.8, 8.1, 40.4], [4.68, 1.23, 40.4], [4.68, 1.23, 37.39], [3.8, 8.1, 37.39], [3.83, 8.13, 34.36], [4.68, 1.23, 34.35], [4.68, 1.23, 31.21], [3.88, 8.13, 31.03], [7.47, 0.25, 46.35], [1.02, 9.08, 46.4], [8.43, 3.2, 43.42], [7.47, 0.25, 43.4], [7.46, 0.25, 40.4], [8.42, 3.2, 40.4], [8.42, 3.2, 37.39], [7.46, 0.25, 37.39], [7.46, 0.24, 34.41], [8.39, 3.2, 34.38], [8.44, 3.15, 31.42], [7.45, 0.21, 31.56], [0.06, 6.14, 46.35], [2.85, 5.16, 46.4], [1.02, 9.09, 43.42], [0.06, 6.14, 43.4], [0.06, 6.14, 40.4], [1.01, 9.09, 40.4], [1.01, 9.09, 37.39], [0.06, 6.14, 37.39], [0.06, 6.14, 34.41], [1.05, 9.08, 34.38], [1.0, 9.13, 31.42], [0.06, 6.14, 31.55], [5.64, 4.17, 46.35], [8.43, 3.19, 46.4], [6.59, 7.12, 43.42], [5.64, 4.18, 43.4], [5.63, 4.18, 40.4], [6.59, 7.12, 40.4], [6.59, 7.12, 37.39], [5.63, 4.18, 37.39], [5.61, 4.15, 34.36], [6.55, 7.07, 34.37], [6.67, 7.12, 31.36], [5.55, 4.14, 31.03]], "largest_force_eV_per_A": 0.048}, "run_times": ["structure search with the learned potential PET-MAD and D3 (252 atoms): 614 s on 16 vCPUs (AMD EPYC).", "r²SCAN+rVV10 potentials and edges of a bulk crystal in our DFT code, 2 runs (2 to 12 atoms): 4 to 11 s each on 16 vCPUs (AMD EPYC, Intel Xeon).", "HSE06 band edges of a bulk crystal in our DFT code, 2 runs (2 to 12 atoms): 4 to 9 s each on 16 vCPUs (AMD EPYC).", "r²SCAN+rVV10 relaxation of a slab in our DFT code, 3 runs (60 to 252 atoms): 24 to 1,032 s each on 16 vCPUs (AMD EPYC, Intel Xeon).", "r²SCAN+rVV10 single point of a slab in our DFT code, 3 runs (60 to 252 atoms): 16 to 266 s each on 16 vCPUs (AMD EPYC, Intel Xeon)."]}